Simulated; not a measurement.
{"series": "Wet etching by HF₂⁻, with 3 further water molecules: SiH₂(OH) bound to a larger piece of Si or SiGe", "what_changes": "the group that leaves", "about": "These values are gathered from the members' own records, and the series may have further members that aren't given here. A pair of members is compared in the methods that have both. The methods disagree on it if two put it in opposite orders, each by more than any stated margin, and it's otherwise too close to tell if one is within that margin. Signs are counted likewise. A percentage is null where the mean size is within the margin. Agreement between methods doesn't show that they're right.", "quantities": [{"quantity": "the free-energy barrier at 25 °C, in kJ/mol, as the largest rise from the separate reactants, their complex or an intermediate", "methods_and_checks": ["Each cluster is a free molecule, whose name gives the bond that breaks after a dash, or as atoms 1 and 2 of its SMILES, and one step's rate isn't a film's etch rate. The functionals' values are def2-TZVPD single points by PySCF 2.15.1, in SMD water unless another continuum is named, on B3LYP-D4's structures, which a learned potential proposed, and with B3LYP-D4's vibrations. Any CCSD(T) is Psi4 1.11's DLPNO, with MP2's correction to the basis limit and ωB97M-V's solvation. The separate reactants are the cluster alone, and the etchant with its waters, each at 1 mol/L but for water, which is pure. Every method's barrier is along the path whose top is the lowest found by ωB97M-V, though it may start from a minimum beside that path, and every method's highest free energy is on that same path, which needn't be the lowest by the other methods. These calculations missed their check against measurements. ωB97M-V's barriers are 13 kJ/mol (17%) off on average for molecules in water, and order 49 of 53 clearly different pairs rightly, but its differences are about as far off as the measured ones are large. Against films' etch rates it's 27 kJ/mol (30%) off for Si, Ge and their compounds, and 44 (54%) too low for metals' oxides. It orders only 24 of 35 clear pairs of films rightly, and wrongly makes nitride faster than silica in dilute HF, and Ge slower than Si in H₂O₂."], "members": [{"member": "SiH₂(OH)–SiH₃", "note": "Associative.", "ωB97M-V": 69.8, "PBE0-D3(BJ)": 70.0, "r²SCAN-D4": 62.4, "LC-ωPBE-D3(BJ)": 90.7, "CCSD(T)": 83.1, "ωB97M-V in C-PCM": 63.4}, {"member": "SiH₂(OH)–SiH₂SiH₃", "note": "Associative.", "ωB97M-V": 62.9, "PBE0-D3(BJ)": 64.4, "r²SCAN-D4": 59.0, "LC-ωPBE-D3(BJ)": 86.9, "CCSD(T)": 75.3, "ωB97M-V in C-PCM": 57.6}, {"member": "SiH₂(OH)–SiH(SiH₃)₂", "note": "Associative.", "ωB97M-V": 59.5, "PBE0-D3(BJ)": 62.9, "r²SCAN-D4": 52.1, "LC-ωPBE-D3(BJ)": 76.2, "ωB97M-V in C-PCM": 58.4}, {"member": "SiH₂(OH)–Si(SiH₃)₃", "note": "Associative.", "ωB97M-V": 53.9, "PBE0-D3(BJ)": 57.2, "r²SCAN-D4": 49.2, "LC-ωPBE-D3(BJ)": 62.9, "ωB97M-V in C-PCM": 54.8}, {"member": "SiH₂(OH)–Si(SiH₃)(GeH₃)₂", "note": "Associative.", "ωB97M-V": 57.9, "PBE0-D3(BJ)": 59.0, "r²SCAN-D4": 51.3, "LC-ωPBE-D3(BJ)": 67.5, "ωB97M-V in C-PCM": 60.1}, {"member": "SiH₂(OH)–Si(GeH₃)₃", "note": "Associative.", "ωB97M-V": 66.2, "PBE0-D3(BJ)": 66.6, "r²SCAN-D4": 61.1, "LC-ωPBE-D3(BJ)": 75.4, "ωB97M-V in C-PCM": 61.8}, {"member": "SiH₂(OH)–Ge(SiH₃)₃", "note": "Associative. Its record lists a doubt.", "ωB97M-V": 45.2, "PBE0-D3(BJ)": 51.7, "r²SCAN-D4": 47.4, "LC-ωPBE-D3(BJ)": 62.7, "ωB97M-V in C-PCM": 44.3}, {"member": "SiH₂(OH)–Ge(GeH₃)₃", "note": "Associative. Its record lists a doubt.", "ωB97M-V": 60.7, "PBE0-D3(BJ)": 60.6, "r²SCAN-D4": 52.5, "LC-ωPBE-D3(BJ)": 71.0, "ωB97M-V in C-PCM": 63.8}], "agreement": {"margin": 4.0, "all methods": {"on_each_member's_sign": {"agree": 8, "disagree": 0}, "on_each_pair's_order": {"agree": 8, "disagree": 3, "too_close_to_tell": 17}}, "PBE0-D3(BJ) against ωB97M-V": {"on_each_member's_sign": {"agree": 8, "disagree": 0}, "on_each_pair's_order": {"agree": 18, "disagree": 0, "too_close_to_tell": 10}, "mean_difference": 2.04, "mean_absolute_difference_as_percent_of_the_mean_size": 3.5, "mean_absolute_difference_in_changes_between_members_as_percent_of_their_mean_size": 28.5}, "r²SCAN-D4 against ωB97M-V": {"on_each_member's_sign": {"agree": 8, "disagree": 0}, "on_each_pair's_order": {"agree": 15, "disagree": 0, "too_close_to_tell": 13}, "mean_difference": -5.14, "mean_absolute_difference_as_percent_of_the_mean_size": 9.6, "mean_absolute_difference_in_changes_between_members_as_percent_of_their_mean_size": 40.0}, "LC-ωPBE-D3(BJ) against ωB97M-V": {"on_each_member's_sign": {"agree": 8, "disagree": 0}, "on_each_pair's_order": {"agree": 17, "disagree": 0, "too_close_to_tell": 11}, "mean_difference": 14.7, "mean_absolute_difference_as_percent_of_the_mean_size": 24.6, "mean_absolute_difference_in_changes_between_members_as_percent_of_their_mean_size": 77.5}, "ωB97M-V in C-PCM against ωB97M-V": {"on_each_member's_sign": {"agree": 8, "disagree": 0}, "on_each_pair's_order": {"agree": 12, "disagree": 0, "too_close_to_tell": 16}, "mean_difference": -1.49, "mean_absolute_difference_as_percent_of_the_mean_size": 5.1, "mean_absolute_difference_in_changes_between_members_as_percent_of_their_mean_size": 48.1}, "CCSD(T) against ωB97M-V": {"on_each_member's_sign": {"agree": 2, "disagree": 0}, "on_each_pair's_order": {"agree": 1, "disagree": 0}, "mean_difference": 12.8, "mean_absolute_difference_as_percent_of_the_mean_size": 19.4, "mean_absolute_difference_in_changes_between_members_as_percent_of_their_mean_size": 13.0}}}, {"quantity": "the path's highest free energy above the separate reactants at 25 °C, in kJ/mol", "methods_and_checks": ["Each cluster is a free molecule, whose name gives the bond that breaks after a dash, or as atoms 1 and 2 of its SMILES, and one step's rate isn't a film's etch rate. The functionals' values are def2-TZVPD single points by PySCF 2.15.1, in SMD water unless another continuum is named, on B3LYP-D4's structures, which a learned potential proposed, and with B3LYP-D4's vibrations. Any CCSD(T) is Psi4 1.11's DLPNO, with MP2's correction to the basis limit and ωB97M-V's solvation. The separate reactants are the cluster alone, and the etchant with its waters, each at 1 mol/L but for water, which is pure. Every method's barrier is along the path whose top is the lowest found by ωB97M-V, though it may start from a minimum beside that path, and every method's highest free energy is on that same path, which needn't be the lowest by the other methods. These calculations missed their check against measurements. ωB97M-V's barriers are 13 kJ/mol (17%) off on average for molecules in water, and order 49 of 53 clearly different pairs rightly, but its differences are about as far off as the measured ones are large. Against films' etch rates it's 27 kJ/mol (30%) off for Si, Ge and their compounds, and 44 (54%) too low for metals' oxides. It orders only 24 of 35 clear pairs of films rightly, and wrongly makes nitride faster than silica in dilute HF, and Ge slower than Si in H₂O₂."], "members": [{"member": "SiH₂(OH)–SiH₃", "ωB97M-V": 69.8, "PBE0-D3(BJ)": 70.0, "r²SCAN-D4": 62.4, "LC-ωPBE-D3(BJ)": 90.7, "CCSD(T)": 83.1, "ωB97M-V in C-PCM": 63.4}, {"member": "SiH₂(OH)–SiH₂SiH₃", "ωB97M-V": 62.9, "PBE0-D3(BJ)": 64.4, "r²SCAN-D4": 59.0, "LC-ωPBE-D3(BJ)": 86.9, "CCSD(T)": 75.3, "ωB97M-V in C-PCM": 57.6}, {"member": "SiH₂(OH)–SiH(SiH₃)₂", "ωB97M-V": 59.5, "PBE0-D3(BJ)": 62.9, "r²SCAN-D4": 52.1, "LC-ωPBE-D3(BJ)": 76.2, "ωB97M-V in C-PCM": 58.4}, {"member": "SiH₂(OH)–Si(SiH₃)₃", "ωB97M-V": 53.9, "PBE0-D3(BJ)": 57.2, "r²SCAN-D4": 49.2, "LC-ωPBE-D3(BJ)": 62.9, "ωB97M-V in C-PCM": 54.8}, {"member": "SiH₂(OH)–Si(SiH₃)(GeH₃)₂", "ωB97M-V": 57.9, "PBE0-D3(BJ)": 59.0, "r²SCAN-D4": 51.3, "LC-ωPBE-D3(BJ)": 67.5, "ωB97M-V in C-PCM": 60.1}, {"member": "SiH₂(OH)–Si(GeH₃)₃", "ωB97M-V": 66.2, "PBE0-D3(BJ)": 66.6, "r²SCAN-D4": 61.1, "LC-ωPBE-D3(BJ)": 75.4, "ωB97M-V in C-PCM": 61.8}, {"member": "SiH₂(OH)–Ge(SiH₃)₃", "ωB97M-V": 45.2, "PBE0-D3(BJ)": 51.7, "r²SCAN-D4": 47.4, "LC-ωPBE-D3(BJ)": 62.7, "ωB97M-V in C-PCM": 44.3}, {"member": "SiH₂(OH)–Ge(GeH₃)₃", "ωB97M-V": 60.7, "PBE0-D3(BJ)": 60.6, "r²SCAN-D4": 52.5, "LC-ωPBE-D3(BJ)": 71.0, "ωB97M-V in C-PCM": 63.8}], "agreement": {"margin": 4.0, "all methods": {"on_each_member's_sign": {"agree": 8, "disagree": 0}, "on_each_pair's_order": {"agree": 8, "disagree": 3, "too_close_to_tell": 17}}, "PBE0-D3(BJ) against ωB97M-V": {"on_each_member's_sign": {"agree": 8, "disagree": 0}, "on_each_pair's_order": {"agree": 18, "disagree": 0, "too_close_to_tell": 10}, "mean_difference": 2.04, "mean_absolute_difference_as_percent_of_the_mean_size": 3.5, "mean_absolute_difference_in_changes_between_members_as_percent_of_their_mean_size": 28.5}, "r²SCAN-D4 against ωB97M-V": {"on_each_member's_sign": {"agree": 8, "disagree": 0}, "on_each_pair's_order": {"agree": 15, "disagree": 0, "too_close_to_tell": 13}, "mean_difference": -5.14, "mean_absolute_difference_as_percent_of_the_mean_size": 9.6, "mean_absolute_difference_in_changes_between_members_as_percent_of_their_mean_size": 40.0}, "LC-ωPBE-D3(BJ) against ωB97M-V": {"on_each_member's_sign": {"agree": 8, "disagree": 0}, "on_each_pair's_order": {"agree": 17, "disagree": 0, "too_close_to_tell": 11}, "mean_difference": 14.7, "mean_absolute_difference_as_percent_of_the_mean_size": 24.6, "mean_absolute_difference_in_changes_between_members_as_percent_of_their_mean_size": 77.5}, "ωB97M-V in C-PCM against ωB97M-V": {"on_each_member's_sign": {"agree": 8, "disagree": 0}, "on_each_pair's_order": {"agree": 12, "disagree": 0, "too_close_to_tell": 16}, "mean_difference": -1.49, "mean_absolute_difference_as_percent_of_the_mean_size": 5.1, "mean_absolute_difference_in_changes_between_members_as_percent_of_their_mean_size": 48.1}, "CCSD(T) against ωB97M-V": {"on_each_member's_sign": {"agree": 2, "disagree": 0}, "on_each_pair's_order": {"agree": 1, "disagree": 0}, "mean_difference": 12.8, "mean_absolute_difference_as_percent_of_the_mean_size": 19.4, "mean_absolute_difference_in_changes_between_members_as_percent_of_their_mean_size": 13.0}}}]}